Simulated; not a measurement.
{"formula": "Y2Pd4CuSb3", "space_group": "P-4m2", "property": "orbital make-up of the electronic states", "method": {"name": "r²SCAN, with Löwdin's projections of the states", "program": "our DFT code", "known_error": "In our tests on 61 crystals, our DFT code and VASP agreed within 0.05 eV on a centre and 1 point on a share nine times in ten, but another choice of orbitals often changes a share by 10 to 60% of itself, and typically moves a centre by 0.1 eV, or by 0.3 for an early metal's d and 0.7 for a metal's p."}, "notes": ["Our DFT code projects the states on free atoms' orbitals, made orthogonal by Löwdin's method, and our own script averages over energy, so counts and shares are approximate.", "A shell's centre is the mean energy of the middle 80% of its filled states, over all its element's atoms, and its marks are the means around their 10% and 90% points. Its count includes its share of the bonds, so a formally empty shell has one too.", "Energies are from the Fermi level, and states are counted down to −12 eV, or −17 for Y 4d, Sb 5s and Sb 5p. A shell may have gaps between its marks, so its centre is a mean and needn't be a level. Weight in a distant band can pull a mark far out, and the centre too.", "Densities of states are of both spins, and are converged to about 5%, except beside narrow peaks and in dips. Those at the Fermi level are averaged over about 0.1 eV, so beside a steep edge they take in its tail.", "The rest of the states lies in shells that aren't named, such as most elements' outer s, or in no orbital, as between the atoms. Most metals' empty p shells aren't projected on, so their neighbours' counts and shares take in part of that weight.", "The d shell of Y is wide enough to take in part of the neighbours' states, so its weight in the filled states and at the Fermi level can be too high.", "These states are calculated without spin–orbit coupling, which would split Sb 5p."], "structure": {"cell": {"a": 4.333, "c": 10.915}, "sites": [["Y", "2g", 0, 0.5, 0.2519], ["Pd", "1a", 0, 0, 0], ["Pd", "1b", 0.5, 0.5, 0], ["Pd", "2g", 0, 0.5, 0.6286], ["Cu", "1c", 0.5, 0.5, 0.5], ["Sb", "1d", 0, 0, 0.5], ["Sb", "2g", 0, 0.5, 0.86]], "relaxed_in": "r²SCAN", "starting_structure": "a guess, made by putting other elements into a known structure and scaling its cell"}, "values": {"filled_shells": {"Y 4d": {"electrons_per_atom": 2.0, "centre_eV": -2.37, "lower_mark_eV": -7.1, "upper_mark_eV": -0.3}, "Pd 4d": {"electrons_per_atom": 9.4, "centre_eV": -3.52, "lower_mark_eV": -5.2, "upper_mark_eV": -1.7}, "Cu 3d": {"electrons_per_atom": 9.8, "centre_eV": -2.46, "lower_mark_eV": -3.8, "upper_mark_eV": -1.6}, "Sb 5s": {"electrons_per_atom": 1.5, "centre_eV": -10.35, "lower_mark_eV": -11.1, "upper_mark_eV": -5.3}, "Sb 5p": {"electrons_per_atom": 3.6, "centre_eV": -3.77, "lower_mark_eV": -5.8, "upper_mark_eV": -0.7}}, "states_at_the_fermi_level_per_eV_per_atom": 0.46, "mean_states_per_eV_per_atom_in_ranges_from_the_fermi_level": {"−1.5 to 0 eV": 0.59, "−0.3 to 0 eV": 0.51, "0 to 0.3 eV": 0.42, "0 to 1.5 eV": 0.35}, "shares_at_the_fermi_level_percent": {"Y 4d": 33, "Sb 5p": 24, "Pd 4d": 23, "Cu 3d": 3, "Sb 5s": 2, "the rest": 15}, "states_at_the_fermi_level_per_eV_per_atom_of_its_element": {"Y 4d": 0.75, "Pd 4d": 0.26, "Cu 3d": 0.13, "Sb 5s": 0.03, "Sb 5p": 0.37}}, "ground_state": {"method": "r²SCAN", "program": "our DFT code", "energy_above_hull_meV_per_atom": 124, "magnetic_order": "none"}, "notes_on_the_results": {"notes": ["Within 1.5 eV of the Fermi level the density of states, per eV and atom and averaged over about 0.1 eV, is highest (0.72) at −0.70 eV. Within 1.5 eV of the Fermi level it is lowest (0.24) at +1.35 eV."]}, "run_times": {"this_property": ["Our DFT code, r²SCAN single point with density of states (10 atoms, 256 k-points, 1,350-point k-mesh for the density of states): 41 s on 16 vCPUs (AMD EPYC)."]}}